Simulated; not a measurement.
{"reaction": "Ru(C2H5)Cp(CO) + CH3OH → RuH(C2H5)(CH3O)Cp(CO)", "what": "Oxidative addition in the gas: the metal inserts into the O–H bond of CH3OH.", "abbreviations": {"Cp": "cyclopentadienyl, C5H5"}, "about": "One reaction of two uncharged molecules in the gas. The first is a precursor for atomic layer or chemical vapour deposition, a fragment of one or the product of its earlier exchanges, and the other a co-reactant, etchant, by-product or radical that it may meet. Such reactions run where doses overlap, and are only analogues of those on a surface. The reaction was listed by rule, so the same pair may react faster in another way, and its molecules may never have been made. Each is taken as a monomer, though some, such as BH3 and many of Al's, dimerise. Formulas show which atoms are joined, and no multiple bonds.", "method": {"program": "PySCF 2.15.1, in Gaussian basis sets with density fitting. Elements beyond Kr have scalar-relativistic core potentials, and lighter ones no relativity.", "search": "The learned potential OrbMol-v2 searched each molecule's shapes, conformers and spins. It sought the path from random guesses with the bonds half made, and by drawing the free molecules together, and followed each saddle down on both sides. Isomers of one complex are taken to interconvert freely.", "structures": "The lowest few forms of each molecule and the lowest path's saddles were relaxed in ωB97X-D3(BJ), in def2-TZVP with def2-SVP on C and H. So were that path's intermediates, and the reactants' complex and the deepest one where the potential binds them by over 34 kJ/mol, in one whole spin. That functional also gave the harmonic vibrations (by finite differences), the dipoles, the Mayer bond orders and the Hirshfeld charges, whose free atoms are spherical, spin-restricted Hartree–Fock ones.", "energies": "Single points on those structures in def2-TZVPD, with no counterpoise correction. ωB97M-V is the main method, and each molecule has the spin that is lowest in it. Open shells are unrestricted, and so is a singlet saddle, pair's complex or molecule with a partly filled d shell, where ωB97X-D3(BJ) finds that lower. Those states were tested for stability only in that functional, from which the others start. The d⁰ molecules of Cr, Ru and Os were tested too, unless a doubt says otherwise, but are taken as open shells only where all four functionals prefer that by 8 kJ/mol or more, since exact exchange favours it. Other singlet molecules are restricted and untested. r²SCAN has no exact exchange, and usually puts barriers too low. Spin–orbit coupling is left out, but for the levels of free O, OH and halogen atoms, which are from separate first-order PBE0 runs in our DFT code.", "thermal_terms": "Ideal gases at 1 bar, of rigid rotors with unscaled harmonic vibrations, each in one conformer. The entropy of modes under about 100 cm⁻¹ is damped by Grimme's formula. All the methods share these terms.", "rates": "Transition-state theory from the free reactants over each saddle, with Eckart's tunnelling. That is in series with their meeting, as hard spheres 5 Å across, and with the products' parting, by detailed balance with such a meeting (or for a single product, with its falling apart at kT/h). They're forward rates, in the limit of high pressure, with any complex in a steady state. An error of 10 kJ/mol changes one eightfold at 300 °C. The shared entropies' error can be tenfold too, and isn't in the spread."}, "known_errors": ["Against measurements on small molecules, ωB97M-V missed three of our five marks. Its reaction enthalpies are off by 7 kJ/mol on average (8%) in 27 cases with no transition metal, which passed, and by 20 (24%) in 14 with one, which missed. Its 16 rates of abstraction are off threefold on average, which passed. Its 12 other rates are off twentyfold, and their changes between like cases by 106%, which missed. The worst are its only two of transition metals: Ti(NMe2)4 with NH3 is ten million times too slow, for no known reason, and Fe(CO)4 with H2, which changes spin, 20,000 times too fast. Its 20 activation energies are off by 7 kJ/mol (42%), which missed. In that order CCSD(T), which lacks that Ti case, is off by 6%, 16%, elevenfold, eightfold and 21%. Four more cases have no calculated rate. Nearly all the rates are of silanes and germanes, and none is of Mo, W, Ru, Rh or Ir, nor of an exchange between centres, a silylation, an addition to an oxo or a transfer of O.", "In 47 random cases with a rate, most of them small, a separate search from other random starts gave one over ten times higher in 1 (2%), by 300,000 times, and over ten times lower in 2.", "DFT refines only the potential's lowest saddle for a stage, unless that fails. "], "molecules": {"Ru(C2H5)Cp(CO)": {"spin": "singlet", "charges_e": ["Ru +0.29"], "dipole_D": 2.5, "symmetry_number": 1}, "CH3OH": {"spin": "singlet", "reacting_bonds": ["O–H 0.96 Å, order 0.98"], "charges_e": ["O -0.26"], "dipole_D": 1.78, "symmetry_number": 1}, "RuH(C2H5)(CH3O)Cp(CO)": {"search": "This form is from a further search, which started from a minimum that was met in seeking a path to it. It's 2 kJ/mol under the first search's in ωB97M-V, from which the path was sought.", "spin": "singlet", "reacting_bonds": ["Ru–O 2.02 Å, order 0.74", "Ru–H 1.56 Å, order 0.76"], "charges_e": ["Ru +0.43"], "dipole_D": 3.81, "symmetry_number": 1}}, "the_parted_bond_in_the_product": "O–H 3.27 Å, order 0.00", "reaction_enthalpy_at_298_K_kJ_mol": {"ωB97M-V": 59.2, "PW6B95-D3(BJ)": 63.7, "PBE0-D3(BJ)": 58.8, "r²SCAN-D4": 27.2, "range": "36.5 kJ/mol, 70% of their mean size", "signs": "agree"}, "of_which_zero_point_kJ_mol": 1.8, "reaction_entropy_at_298_K_J_mol_K": -168.8, "ωB97M-V_reaction_free_energy_at_1_bar_kJ_mol": {"100 °C": 122.7, "200 °C": 140.1, "300 °C": 157.3, "400 °C": 174.4}, "paths": [{"whole_spin": "singlet", "tries": 300, "path": "The lowest found. A lower one may exist.", "stages": [{"saddle_between": "the reactants' complex and the product, by descents on the potential, whose saddle is like this one", "imaginary_mode_cm-1": "964i", "enthalpy_over_the_free_reactants_at_298_K_kJ_mol": {"ωB97M-V": 94.4, "PW6B95-D3(BJ)": 95.2, "PBE0-D3(BJ)": 89.1, "r²SCAN-D4": 59.3, "range": "35.9 kJ/mol, 42% of their mean size", "signs": "agree"}, "of_which_zero_point_kJ_mol": -2.0, "entropy_at_298_K_J_mol_K": -172.1, "parting": ["O–H 1.52 Å, order 0.21"], "forming": ["Ru–O 2.11 Å, order 0.55", "Ru–H 1.58 Å, order 0.66"], "charge_on_the_first_reactants_atoms_e": 0.21, "structure_Å": "Ru 0.00 0.00 0.00; C 0.31 1.11 -1.79; H 0.80 2.07 -1.56; H -0.68 1.35 -2.20; C 1.16 0.34 -2.81; H 1.40 0.97 -3.68; H 2.10 -0.01 -2.36; H 0.63 -0.55 -3.19; C -1.65 -1.06 0.99; H -2.06 -0.73 1.94; C -2.08 -0.64 -0.32; H -2.90 0.06 -0.53; C -1.31 -1.35 -1.28; H -1.38 -1.25 -2.36; C -0.38 -2.18 -0.59; H 0.38 -2.80 -1.05; C -0.59 -2.00 0.81; H -0.05 -2.52 1.61; C -0.20 1.67 0.76; O -0.39 2.70 1.23; C 2.88 1.00 0.13; H 3.94 0.71 0.22; H 2.79 1.66 -0.76; H 2.61 1.62 1.01; O 2.10 -0.16 0.02; H 1.08 -0.15 1.14"}]}], "rates": {"°C": [100, 200, 300, 400], "log10_rate_constant_cm3_per_molecule_and_s": {"ωB97M-V": [-28.4, -25.5, -23.6, -22.2], "PW6B95-D3(BJ)": [-28.5, -25.6, -23.7, -22.3], "PBE0-D3(BJ)": [-27.6, -24.9, -23.1, -21.8], "r²SCAN-D4": [-23.5, -21.6, -20.4, -19.5], "range": [5.0, 4.0, 3.3, 2.8]}, "ωB97M-V_log10_chance_per_collision": [-19.0, -16.2, -14.3, -12.9], "ωB97M-V_limited_at_300_°C_by": "a saddle", "ωB97M-V_tunnelling_factor_at_the_highest_saddle": [1.9, 1.5, 1.3, 1.2]}, "doubts": ["A single product has to lose its energy in collisions, so at a reactor's low pressure the rate can be far lower, or the product may fall apart in another way.", "Some of these results are doubtful; see the notes after them."], "notes_on_the_results": {"doubts": ["In ωB97X-D3(BJ) RuH(C2H5)(CH3O)Cp(CO) has a singlet form at least 87 kJ/mol lower, in which a new C–H bond has formed and a ligand has left the Ru, so it may not last.", "The product's values are for its lowest isomer, whose new ligands are 132° apart. The path may end in a higher isomer that has them side by side, and no way between the two was sought."]}, "run_times": ["search over shapes, conformers and spins, with the learned potential OrbMol-v2, 2 runs (6 to 20 atoms): 12 to 138 s each on 4 vCPUs (AMD EPYC).", "ωB97X-D3(BJ) relaxations and vibrations, and single points in four functionals, in PySCF (20 atoms): 1,433 s on 8 vCPUs (AMD EPYC).", "ωB97X-D3(BJ) relaxations and vibrations, and single points in four functionals, in PySCF (6 atoms): 31 s on 4 vCPUs (AMD EPYC).", "search over shapes, conformers and spins, with the learned potential OrbMol-v2 (26 atoms): 115 s on 16 vCPUs (Intel Xeon).", "ωB97X-D3(BJ) relaxations and vibrations, and single points in four functionals, in PySCF, 2 runs (26 atoms): 3,746 to 4,481 s each on 16 vCPUs (AMD EPYC, Intel Xeon).", "search for a reaction's path, with the learned potential OrbMol-v2, 3 runs (26 atoms): 765 to 873 s each on 16 vCPUs (AMD EPYC, Intel Xeon).", "ωB97X-D3(BJ) saddle search and vibrations, and single points in four functionals, in PySCF (26 atoms): 1,736 s on 16 vCPUs (AMD EPYC)."]}